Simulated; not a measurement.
{"material": "amorphous Si₈₂Ta₁₈ oxynitride with 22% N", "family": "silicate, aluminate and oxynitride glasses", "design": {"Al": 0, "Mg": 0, "Sr": 0, "La": 0, "Y": 0, "Sc": 0, "Ta": 18, "Ti": 0, "nitrogen": 22}, "nominal_atomic_percent": {"Si": 28.44, "Ta": 6.24, "O": 50.94, "N": 14.37}, "method": "One small cell of this glass, which a learned potential quenched from the melt. r²SCAN in the DFT code relaxed the atoms without spin, in a cell whose volume the potential had set, and HSE06 was run on the result. A gap lies between a cell's highest filled and lowest empty levels at Γ, so tail and defect states count. The formation energy is from the elements' crystals and O₂ and N₂ molecules, with no correction. The quench is many orders of magnitude faster than any real melt's, and the glass has no hydrogen or pores, so a deposited film may be denser or lighter. This composition may crystallise, unmix or lose nitrogen when it is really melted.", "check_against_measurements": "None of these values has been checked against measurements.", "atoms_in_the_cell": {"N": 11, "O": 40, "Si": 22, "Ta": 5}, "shows_crystalline_order": false, "formation_energy_ev_per_atom": -2.413, "r2scan_gap_ev": 2.313, "hse06_gap_ev": 3.204, "relaxation": {"converged": true, "steps": 7, "energy_change_ev": -0.207, "largest_force_left_ev_per_angstrom": 0.062}, "structure_from_the_learned_potential": {"cubic_cell_side_angstrom": 10.356, "positions_angstrom": {"N": [[4.6, 3.411, 2.22], [2.637, 0.863, 8.291], [2.742, 5.668, 2.904], [10.265, 0.726, 6.398], [2.954, 0.612, 1.394], [8.031, 9.93, 7.513], [1.207, 0.376, 3.996], [9.189, 9.166, 4.795], [1.637, 6.7, 8.236], [4.323, 2.173, 6.526], [9.71, 9.327, 2.311]], "O": [[8.613, 6.855, 2.492], [9.324, 5.944, 7.312], [5.399, 5.465, 3.795], [7.254, 3.687, 2.18], [0.287, 3.018, 8.681], [9.524, 2.527, 0.663], [0.27, 6.174, 4.217], [10.063, 0.279, 9.127], [4.05, 0.548, 4.291], [5.48, 0.422, 8.146], [5.844, 8.365, 7.124], [6.164, 0.24, 5.683], [9.783, 4.507, 2.492], [8.566, 4.568, 9.512], [1.134, 6.321, 0.64], [2.286, 3.73, 0.942], [9.4, 7.189, 9.308], [4.225, 6.499, 7.722], [6.84, 7.634, 4.317], [2.534, 6.54, 5.561], [5.821, 2.431, 4.226], [9.923, 2.427, 4.112], [3.391, 6.01, 0.089], [8.194, 2.051, 8.817], [7.524, 10.313, 10.196], [3.411, 3.796, 4.602], [6.848, 6.379, 8.619], [5.667, 1.398, 1.346], [1.615, 8.301, 3.81], [6.233, 5.877, 6.189], [4.365, 2.444, 9.436], [1.62, 2.438, 5.932], [7.619, 1.441, 2.817], [3.597, 8.634, 2.128], [10.333, 8.49, 7.093], [2.782, 4.423, 7.105], [6.654, 9.369, 2.104], [4.987, 9.615, 0.093], [2.536, 8.568, 10.059], [8.07, 5.275, 4.433]], "Si": [[10.345, 7.119, 7.926], [4.099, 4.611, 3.374], [6.371, 9.879, 7.12], [2.35, 5.359, 1.239], [9.277, 5.71, 3.414], [3.505, 9.418, 0.678], [2.177, 6.983, 9.862], [3.068, 3.24, 6.053], [5.79, 6.789, 7.437], [2.787, 6.054, 7.113], [4.21, 1.444, 8.106], [1.821, 6.617, 4.086], [9.232, 3.105, 9.517], [5.14, 1.384, 5.218], [0.53, 1.54, 5.047], [8.432, 0.428, 8.952], [9.353, 9.623, 6.422], [6.282, 10.278, 0.843], [0.186, 9.354, 3.729], [6.648, 6.073, 4.638], [6.203, 2.49, 2.607], [8.422, 5.979, 8.731]], "Ta": [[0.877, 1.311, 8.024], [3.691, 2.423, 0.848], [8.943, 2.779, 2.447], [2.845, 10.065, 3.184], [8.106, 8.603, 3.073]]}}, "structure_relaxed_by_dft": {"cubic_cell_side_angstrom": 10.356, "positions_angstrom": {"N": [[4.623, 3.404, 2.231], [2.62, 0.952, 8.376], [2.761, 5.655, 2.9], [10.264, 0.712, 6.406], [2.965, 0.611, 1.409], [8.021, 9.918, 7.51], [1.236, 0.336, 4.024], [9.217, 9.107, 4.805], [1.61, 6.669, 8.27], [4.321, 2.173, 6.537], [9.707, 9.344, 2.304]], "O": [[8.62, 6.887, 2.476], [9.306, 5.955, 7.323], [5.402, 5.479, 3.786], [7.29, 3.693, 2.211], [0.28, 3.062, 8.696], [9.489, 2.505, 0.627], [0.267, 6.166, 4.169], [10.057, 0.281, 9.136], [4.082, 0.566, 4.284], [5.441, 0.381, 8.128], [5.845, 8.349, 7.085], [6.171, 0.24, 5.681], [9.721, 4.492, 2.484], [8.534, 4.577, 9.513], [1.157, 6.331, 0.686], [2.348, 3.741, 0.916], [9.37, 7.186, 9.325], [4.202, 6.518, 7.704], [6.864, 7.655, 4.333], [2.488, 6.525, 5.563], [5.859, 2.436, 4.231], [9.948, 2.366, 4.09], [3.411, 6.026, 0.091], [8.201, 2.062, 8.758], [7.506, 0.002, 10.176], [3.424, 3.805, 4.62], [6.832, 6.39, 8.602], [5.66, 1.411, 1.34], [1.62, 8.278, 3.773], [6.202, 5.852, 6.176], [4.477, 2.445, 9.453], [1.623, 2.426, 5.96], [7.623, 1.44, 2.785], [3.564, 8.623, 2.138], [10.343, 8.487, 7.135], [2.772, 4.425, 7.119], [6.64, 9.356, 2.068], [4.968, 9.616, 0.089], [2.528, 8.565, 10.06], [8.067, 5.3, 4.433]], "Si": [[10.317, 7.115, 7.958], [4.116, 4.61, 3.387], [6.363, 9.862, 7.114], [2.382, 5.374, 1.241], [9.247, 5.722, 3.393], [3.492, 9.405, 0.695], [2.177, 6.979, 9.878], [3.061, 3.243, 6.064], [5.778, 6.776, 7.413], [2.762, 6.055, 7.122], [4.211, 1.453, 8.132], [1.815, 6.606, 4.064], [9.205, 3.118, 9.494], [5.166, 1.41, 5.23], [0.544, 1.517, 5.06], [8.424, 0.442, 8.93], [9.363, 9.597, 6.42], [6.264, 10.286, 0.829], [0.185, 9.329, 3.726], [6.651, 6.101, 4.637], [6.227, 2.492, 2.603], [8.397, 5.982, 8.728]], "Ta": [[0.849, 1.349, 8.051], [3.713, 2.408, 0.836], [8.968, 2.734, 2.426], [2.874, 10.073, 3.208], [8.115, 8.632, 3.053]]}}, "run_times": ["a learned potential's quench at 7 K/ps in LAMMPS, 4 melts to a run, 4 runs (398 atoms): 3,648 to 5,064 s each on 4 vCPUs (AMD EPYC).", "a learned potential's quench of 6 small cells in LAMMPS (78 atoms): 178 s on 4 vCPUs (AMD EPYC).", "r²SCAN relaxation, 6 runs (78 to 80 atoms): 36 to 111 s each on 16 vCPUs (AMD EPYC, Intel Xeon).", "r²SCAN single point, 6 runs (78 to 80 atoms): 8 to 12 s each on 16 vCPUs (AMD EPYC, Intel Xeon).", "HSE06 single point, 6 runs (78 to 80 atoms): 17 to 32 s each on 16 vCPUs (AMD EPYC, Intel Xeon)."]}